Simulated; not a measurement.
{"material": "P4/mmm CoPt(100) on Fddd BaAu₂P₄(001)", "family": "metals on semiconductors and insulators", "design": {"substrate": "BaAu2P4", "film": "CoPt", "fit": 1}, "method": "Our DFT code. r²SCAN+rVV10 with PAW at 480 eV and a dipole correction, on two stoichiometric slabs that meet at one interface, in vacuum. A metal's slab is about 12 Å thick, and another's about 18 to 22 Å, or less in the densest crystals. The learned potential PET-MAD, with D3, thins the strained film, relaxes each slab's far face, and searches the placings of a few stored endings. It moves a magnetic metal, and some other magnets, only as a whole, and those thin as a usual metal does. For up to three pairs of endings, DFT then relaxes up to 6 Å on each side of the interface, with the rest of the film rigid, and the same atoms of each slab alone. The values are those of the pair with the highest work of separation less the cost of its two cuts, which is the potential's less what the bare slabs gain in DFT. Band edges are the unstrained bulk crystals' in HSE06, plus spin–orbit shifts from r²SCAN in VASP where an element is as heavy as Cu (in a magnet, only with Se, Br, Te or I). They are lined up by the atoms' potentials in each slab's middle, and followed to the interface along any field there. Where a metal's carriers enter r²SCAN's own bands, they are read just behind the relaxed atoms. The crystals were relaxed once beforehand in VASP's r²SCAN+rVV10, and PET-MAD ranked their faces.", "check_against_measurements": {"summary": "The barriers were compared with published measurements on 249 pairs, whatever face was measured and with a pair's two barriers related by its measured gap, and were 0.45 eV off for electrons and 0.53 for holes (root mean square), with the largest misses on wide gaps. Their differences between two substrates under one metal beat predicting none, though for electrons only narrowly without the gaps of over 5 eV, but those between two metals on one substrate didn't: they were 0.44 eV off against 0.38, though 70% of those measured at 0.2 eV or more had the right sign. The works were compared with those of 62 pairs, mostly from liquid drops on ceramics or glass and then raised by 28% (the median by which the solid metals' calculated surface energies exceed their liquids' measured surface tensions), and were 0.76 J/m² too high on average, most of all on nitrides, SiC and diamond, and their differences were worse than predicting none (1.04 against 0.54 J/m²). The dipole is unchecked. Where two metals' barriers were calculated to differ by 0.65 eV or more, the measured difference was typically a third of that, so a ranking of metals is the calculation's, and may not hold in real contacts. The 25 electron barriers that were calculated at 0.6 eV or less, with 1.5 eV or more for holes, were 0.5 eV too low on average. About a fifth of the library was added after this comparison: most of its magnets, ordered alloys and semimetals, every crystal of over 24 atoms, and those with Pr, Nd or a noble gas. Eleven electron barriers with those metals, seven of them Cr's, were then 0.77 eV off, or 0.43 without Cr on BN, which was 2.2 eV too low. Three more were stopped unfinished.", "properties": {"electron barrier": {"bar": "missed, with an error in a change of substrate of 0.63 eV, against a bar of 0.40 and 1.31 for predicting no change", "least_change_taken_as_resolved": "0.65 eV"}, "hole barrier": {"bar": "missed, with an error in a change of substrate of 0.80 eV, against a bar of 0.40 and 1.71 for predicting no change", "least_change_taken_as_resolved": "0.8 eV"}}, "failed": {"a barrier's change between two metals on one substrate": "an error of 0.44 eV, against a bar of 0.40 and 0.38 for predicting no change", "work of separation": "an error in a change of 1.04 J/m², against a bar of 0.45 and 0.54 for predicting no change"}}, "known_limit": "Against measurements of liquid metals on crystals with a gap, this method's works of separation did worse than predicting no change. They are those of ideal, clean faces, and can be many times the measured ones, above all on diamond, SiC and nitrides. Our DFT code often warns that a k-mesh, which is shifted off Γ, lacks the crystal's symmetry. For 107 bulk crystals with that warning, the HSE06 gaps were within 0.1 eV of VASP's. Its effect on the slabs is untested.", "no_result": "The electrons did not reach self-consistency.", "run_times": ["structure search with the learned potential PET-MAD and D3 (130 atoms): 341 s on 16 vCPUs (AMD EPYC).", "r²SCAN+rVV10 potentials and edges of a bulk crystal in our DFT code (14 atoms): 11 s on 16 vCPUs (AMD EPYC).", "HSE06 band edges of a bulk crystal in our DFT code (14 atoms): 13 s on 16 vCPUs (AMD EPYC).", "r²SCAN+rVV10 relaxation of a slab in our DFT code, 3 runs (70 to 130 atoms): 269 to 5,111 s each on 16 vCPUs (Intel Xeon).", "r²SCAN+rVV10 single point of a slab in our DFT code, 2 runs (60 to 70 atoms): 98 to 138 s each on 16 vCPUs (Intel Xeon).", "r²SCAN+rVV10 relaxation of a slab in our DFT code (60 atoms): 3,333 s on 16 vCPUs (Intel Xeon)."]}